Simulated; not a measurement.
{"property": "how strain changes a point defect's energies", "host": "polar Hf0.5Zr0.5O2 with its cations ordered", "formula": "HfZrO4", "defect": "Al on a site of Hf paired with N on a site of O", "symbol": "Al_Hf–N_O", "method": "Plane-wave PAW DFT, in a supercell of 144 sites with one k-point away from Γ, Gaussian smearing of 0.01 eV and no symmetry, at 0 K and without vibrations, dispersion or spin–orbit coupling. Each charge starts from its own lowest site, structure and spin, which a search of many sites, rebonded shapes and random moves had found in r²SCAN and HSE06, without strain and with an older build. HSE06 relaxed the atoms to 0.005 eV/Å without strain, and to 0.01 at each strain of the series. DD-r²SCAN and r²SCAN each moved the atoms again, without strain. Each method has its own lattice and elastic constants, and its cutoff's middle is 510 eV in HSE06, 570 eV in DD-r²SCAN and 570 eV in r²SCAN. DD-r²SCAN is a dielectric-dependent global hybrid on r²SCAN, whose 20.5% of exact exchange is the inverse of r²SCAN's optical permittivity. Each relaxed cell was searched for lower electronic states, with an open shell's net spin held. A strained one starts from the unstrained structure and magnetic order, so another form may come lower under strain. Dipoles come from the stress less the perfect supercell's, averaged over the defect's own symmetry. Charged formation energies have Kumagai and Oba's correction, with r²SCAN's static permittivity and its slope in the strain. Their dipoles take the band edge's own slope, in place of the program's estimated offset.", "known_error": "Against measurements, and as a share of their mean size, HSE06 missed the volumes of 12 dopants in Si, Ge, GaAs and diamond by 20% on average, the pressure shifts of 16 levels in Si, Ge, GaAs and InP by 19%, and the traceless dipoles of 6 defects in Si and diamond by 26%, with every clear sign right. Most of those levels' shifts are largely the band's own. No other host was checked, and so no oxide or nitride.", "definitions": "Strain and stress are positive in tension. The conventional cell's a lies along x and its b in the plane of x and y, and tensors are listed as xx, yy, zz, yz, xz and xy. The elastic dipole is minus the formation energy's slope in the strain, with the atoms' chemical potentials fixed. The relaxation volume is that energy's slope in the pressure, where 1 Å³ is 6.24 meV/GPa. It's the crystal's change of volume at a fixed number of sites. An atom's listed neighbours are only its nearest, and may leave out bonds that are over about a tenth longer. A charged defect's values depend on where its electrons go, and have the Fermi level tied to the valence band's top unless they name the conduction band. Where a strain splits either edge, dipoles and slopes take its mean, while the series takes the highest valence state and the lowest conduction one. Under biaxial strain the crystal is a film on the named plane with a free face, and under uniaxial stress a bar along the named direction with free sides, both by linear elasticity. The values hold only for the printed form and its copies under the host's symmetry. Any form on an unlike site or along an unlike bond wasn't strained, though it can lie close in energy and have slopes of the other sign.", "notes": ["At the charge -2: In the search this pair lay above its separated parts at every Fermi level, so it isn't bound, and would last only while they can't move.", "By the search it can also take the charge +4 and +6, at which it wasn't strained.", "All the methods share a supercell and k-point that needn't have the host's symmetry. Where an unpaired electron has nearly equal orbitals to choose from, that can pick one or turn the dipole.", "At a biaxial strain of +1% in HSE06, the charge -2 may have changed its form, as an atom moved 0.35 Å.", "At a biaxial strain of +2% in HSE06, the charge -2 may have changed its form, as an atom moved 0.46 Å."], "host_crystal": {"space_group": "Pc", "a_b_c_Å": {"HSE06": [5.256, 5.046, 5.072], "DD-r²SCAN": [5.242, 5.034, 5.059], "r²SCAN": [5.265, 5.051, 5.078]}, "β_in_HSE06_degrees": 90.2, "volume_per_atom_Å3": {"HSE06": 11.21, "DD-r²SCAN": 11.13, "r²SCAN": 11.25}, "bulk_modulus_GPa": {"HSE06": 215, "DD-r²SCAN": 227, "r²SCAN": 214}, "elastic_constants_in_HSE06_GPa": {"C11": 370, "C12": 141, "C13": 105, "C22": 415, "C23": 132, "C25": 3, "C33": 406, "C35": 3, "C44": 95, "C46": -2, "C55": 88, "C66": 130}, "band_gap_eV": {"HSE06": 5.63, "DD-r²SCAN": 6.36, "r²SCAN": 4.47}, "gap_under_pressure_meV_per_GPa": {"HSE06": 10.9, "DD-r²SCAN": 13.5, "r²SCAN": 13.0}, "dipole_to_add_per_unit_charge_for_the_conduction_band_in_HSE06_eV": [-0.3, 3.6, 4.3, 0.0, 0.6, 0.0]}, "states": [{"charge": 3, "net_spin_μB": 1, "structure_in_HSE06": {"point_group_within_0.04_Å": "1", "in_words": "One N lies between the sites, with 2 O at 1.32 to 1.33 Å and 1 Al at 1.94 Å. One Al lies between the sites, with 4 O at 1.79 to 1.89 Å and 1 N at 1.94 Å. A site of Hf, which in the perfect crystal has 7 neighbours at a mean 2.15 Å, is empty, with 2 O at 1.97 to 1.98 Å and 4 O at 2.15 to 2.23 Å from its middle. A site of O, which in the perfect crystal has 3 neighbours at a mean 2.11 Å, is empty, with 1 Hf at 2.33 Å and 1 Zr at 2.33 Å from its middle. The host's other largest moves are O by 0.35 Å, O by 0.34 Å and O by 0.32 Å. The largest moments, in μB, are 0.51 on N, 0.23 on O and 0.13 on O.", "nearest_atoms_Å": ["N 0.61 0.46 0.34", "Al 0.00 -1.37 0.10", "O 1.70 0.73 -0.35", "O 0.76 0.74 1.64", "O -1.22 -1.47 1.41", "O 1.23 -1.78 -1.16", "O -1.41 -1.40 -1.11", "O 1.32 -1.83 1.37", "O -1.39 3.32 -1.10", "Hf -2.65 2.35 0.25", "Zr -0.11 2.37 -2.56"]}, "Bader_charges_and_volumes_in_HSE06": "N +0.07 e and 10.3 Å³; Al +2.57 e and 3.2 Å³; the perfect host's Hf +2.78 e and 9.7 Å³; the perfect host's O -1.38 e and 11.9 Å³; the perfect host's Zr +2.74 e and 9.8 Å³", "elastic_dipole_eV": {"HSE06": [7.3, 1.9, 1.3, 2.1, -1.7, -0.8], "DD-r²SCAN": [7.1, 0.9, 0.6, 2.1, -1.6, -0.8], "r²SCAN": [7.3, 1.7, 1.1, 2.1, -1.7, -0.6]}, "relaxation_volume_Å3": {"HSE06": 2.8, "DD-r²SCAN": 2.1, "r²SCAN": 2.7}, "relaxation_volume_with_the_Fermi_level_at_the_conduction_band_Å3": {"HSE06": 8.1, "DD-r²SCAN": 8.6, "r²SCAN": 8.9}, "slopes_of_the_formation_energy": {"meV_per_%_of_biaxial_strain": {"(0 0 1)": {"HSE06": -85, "DD-r²SCAN": -76, "r²SCAN": -84}}, "meV_per_%_of_strain_under_uniaxial_stress": {"[1 0 0]": {"HSE06": -66, "DD-r²SCAN": -67, "r²SCAN": -66}}}}, {"charge": 1, "net_spin_μB": 1, "structure_in_HSE06": {"point_group_within_0.04_Å": "1", "in_words": "One Al has 4 O at 1.80 to 2.00 Å and 1 N at 1.93 Å, and lies 0.49 Å from a site of Hf, which in the perfect crystal has 7 neighbours at a mean 2.15 Å. One N lies between the sites, with 1 O at 1.39 Å and 1 Al at 1.93 Å. A site of O, which in the perfect crystal has 3 neighbours at a mean 2.11 Å, is empty, with 1 Zr at 2.25 Å, 1 Hf at 2.31 Å and 1 Al at 2.47 Å from its middle. The host's other largest moves are O by 0.33 Å. The largest moments, in μB, are 0.71 on N and 0.12 on O.", "nearest_atoms_Å": ["Al 0.35 -1.17 0.74", "N 0.33 0.36 -0.43", "O 1.72 0.35 -0.45", "O -1.07 -1.91 1.57", "O 1.49 -2.26 1.70", "O 0.76 0.05 2.17", "O 1.22 -2.15 -0.76", "Zr -0.01 1.83 -2.24", "Hf -2.56 1.87 0.47"]}, "Bader_charges_and_volumes_in_HSE06": "Al +2.57 e and 3.5 Å³; N -0.61 e and 12.9 Å³", "elastic_dipole_eV": {"HSE06": [1.5, 2.0, 3.5, 1.0, -0.6, 0.3], "DD-r²SCAN": [1.1, 2.1, 3.7, 0.8, -0.5, 0.3], "r²SCAN": [1.4, 2.7, 3.7, 0.8, -0.6, 0.4]}, "relaxation_volume_Å3": {"HSE06": 1.7, "DD-r²SCAN": 1.6, "r²SCAN": 1.9}, "relaxation_volume_with_the_Fermi_level_at_the_conduction_band_Å3": {"HSE06": 3.5, "DD-r²SCAN": 3.8, "r²SCAN": 4.0}, "slopes_of_the_formation_energy": {"meV_per_%_of_biaxial_strain": {"(0 0 1)": {"HSE06": -15, "DD-r²SCAN": -10, "r²SCAN": -19}}, "meV_per_%_of_strain_under_uniaxial_stress": {"[1 0 0]": {"HSE06": -4, "DD-r²SCAN": 2, "r²SCAN": 0}}}}, {"charge": -2, "net_spin_μB": 0, "structure_in_HSE06": {"point_group_within_0.1_Å": "1", "in_words": "One N has 1 Al at 1.97 Å, 2 Zr at 2.12 to 2.20 Å and 1 Hf at 2.18 Å, and lies 0.17 Å from a site of O, which in the perfect crystal has 4 neighbours at a mean 2.19 Å. One Al has 4 O at 1.84 to 2.11 Å and 1 N at 1.97 Å, and lies 0.40 Å from a site of Hf, which in the perfect crystal has 7 neighbours at a mean 2.15 Å.", "nearest_atoms_Å": ["Al 0.70 0.55 -0.41", "N -0.70 -0.56 0.41", "O 1.19 1.39 1.15", "O -0.22 1.91 -1.36", "O 2.29 1.28 -1.36", "O 1.92 -0.92 0.49", "Zr 0.29 -1.92 1.70", "Hf -1.93 -1.96 -0.73", "Zr -2.25 0.29 1.72"]}, "Bader_charges_and_volumes_in_HSE06": "N -1.87 e and 14.0 Å³; Al +2.56 e and 3.8 Å³", "elastic_dipole_eV": {"HSE06": [-3.5, 1.6, 3.9, 4.5, 2.8, 0.8], "DD-r²SCAN": [-3.4, 1.9, 4.5, 4.7, 2.7, 0.7], "r²SCAN": [-3.4, 1.7, 4.3, 4.3, 2.6, 1.0]}, "relaxation_volume_Å3": {"HSE06": 0.3, "DD-r²SCAN": 0.6, "r²SCAN": 0.6}, "relaxation_volume_with_the_Fermi_level_at_the_conduction_band_Å3": {"HSE06": -3.2, "DD-r²SCAN": -3.7, "r²SCAN": -3.6}, "slopes_of_the_formation_energy": {"meV_per_%_of_biaxial_strain": {"(0 0 1)": {"HSE06": 42, "DD-r²SCAN": 42, "r²SCAN": 43}}, "meV_per_%_of_strain_under_uniaxial_stress": {"[1 0 0]": {"HSE06": 46, "DD-r²SCAN": 48, "r²SCAN": 46}}}}], "levels": [{"transition": "(+3/+1)", "above_the_valence_band_eV": {"HSE06": 2.11, "DD-r²SCAN": 2.35, "r²SCAN": 1.23}, "growth_of_its_distance_from_the_valence_band_meV_per_GPa": {"HSE06": -3, "DD-r²SCAN": -2, "r²SCAN": -2}, "growth_of_its_distance_from_the_conduction_band_meV_per_GPa": {"HSE06": 14, "DD-r²SCAN": 15, "r²SCAN": 15}}, {"transition": "(+1/-2)", "notes": ["These charges' lowest forms are different centres, on unlike sites, along unlike axes or with their parts exchanged. So this level and its shifts hold only if the defect can move from one to the other."], "above_the_valence_band_eV": {"HSE06": 2.45, "DD-r²SCAN": 2.8, "r²SCAN": 1.62}, "growth_of_its_distance_from_the_valence_band_meV_per_GPa": {"HSE06": -3, "DD-r²SCAN": -2, "r²SCAN": -3}, "growth_of_its_distance_from_the_conduction_band_meV_per_GPa": {"HSE06": 14, "DD-r²SCAN": 16, "r²SCAN": 16}}], "agreement_of_the_methods": "Each of the defect's volumes and slopes has 3 methods. Of the 12 that aren't close to zero, they agree on every sign, and their range is a median 11% of the largest size. They agree on the order of the charges' volumes.", "series_in_HSE06": {"hydrostatic_pressure": {"volume_change_%": [-1.5, 0.0, 1.5], "pressure_GPa": [3.38, 0.0, -3.06], "band_gap_eV": [5.668, 5.627, 5.598], "charge_+3": {"change_in_formation_energy_meV": [45, 0, -68], "the_same_at_the_conduction_band_meV": [169, 0, -154], "mean_distance_from_N_to_its_2_nearest_O_Å": [1.325, 1.326, 1.326], "mean_distance_from_Al_to_its_4_nearest_O_Å": [1.829, 1.837, 1.844]}, "charge_+1": {"change_in_formation_energy_meV": [27, 0, -45], "the_same_at_the_conduction_band_meV": [68, 0, -73], "mean_distance_from_Al_to_its_4_nearest_O_Å": [1.894, 1.895, 1.897], "mean_distance_from_N_to_its_1_nearest_O_Å": [1.391, 1.392, 1.394]}, "charge_-2": {"change_in_formation_energy_meV": [7, 0, -6], "mean_distance_from_N_to_its_1_nearest_Al_Å": [1.956, 1.967, 1.978], "mean_distance_from_Al_to_its_3_nearest_O_Å": [1.901, 1.908, 1.915]}, "(+3/+1)_above_the_valence_band_eV": [2.104, 2.113, 2.124], "(+1/-2)_between_different_centres_above_the_valence_band_eV": [2.446, 2.453, 2.466]}, "biaxial_strain_on_(0 0 1)": {"strain_%": [-2.0, -1.0, 0.0, 1.0, 2.0], "stress_GPa": [-10.21, -4.89, 0.0, 4.36, 8.01], "volume_change_per_unit_strain": 1.42, "band_gap_eV": [5.648, 5.638, 5.627, 5.625, 5.643], "rise_of_the_valence_top_beyond_its_mean_slope_meV": [0, -1, 0, -4, -19], "charge_+3": {"change_in_formation_energy_meV": [108, 63, 0, -98, -242], "the_same_at_the_conduction_band_meV": [172, 97, 0, -103, -193], "mean_distance_from_N_to_its_2_nearest_O_Å": [1.325, 1.326, 1.326, 1.326, 1.326], "mean_distance_from_Al_to_its_4_nearest_O_Å": [1.831, 1.834, 1.837, 1.841, 1.847]}, "charge_+1": {"change_in_formation_energy_meV": [-20, 2, 0, -31, -94], "the_same_at_the_conduction_band_meV": [1, 13, 0, -32, -78], "mean_distance_from_Al_to_its_4_nearest_O_Å": [1.899, 1.897, 1.895, 1.892, 1.889], "mean_distance_from_N_to_its_1_nearest_O_Å": [1.388, 1.39, 1.392, 1.395, 1.397]}, "charge_-2": {"change_in_formation_energy_meV": [-134, -52, 0, 15, -22], "mean_distance_from_N_to_its_1_nearest_Al_Å": [1.939, 1.955, 1.967, 2.011, 2.011], "mean_distance_from_Al_to_its_3_nearest_O_Å": [1.889, 1.898, 1.908, 1.967, 1.986]}, "(+3/+1)_above_the_valence_band_eV": [2.049, 2.082, 2.113, 2.146, 2.187], "(+1/-2)_between_different_centres_above_the_valence_band_eV": [2.415, 2.435, 2.453, 2.468, 2.477]}, "uniaxial_stress_along_[1 0 0]": {"strain_%": [-1.0, 0.0, 1.0], "stress_GPa": [-3.24, 0.0, 2.98], "volume_change_per_unit_strain": 0.55, "band_gap_eV": [5.607, 5.627, 5.648], "charge_+3": {"change_in_formation_energy_meV": [67, 0, -65], "the_same_at_the_conduction_band_meV": [8, 0, -1], "mean_distance_from_N_to_its_2_nearest_O_Å": [1.325, 1.326, 1.327], "mean_distance_from_Al_to_its_4_nearest_O_Å": [1.831, 1.837, 1.842]}, "charge_+1": {"change_in_formation_energy_meV": [-2, 0, -10], "the_same_at_the_conduction_band_meV": [-21, 0, 11], "mean_distance_from_Al_to_its_4_nearest_O_Å": [1.896, 1.895, 1.893], "mean_distance_from_N_to_its_1_nearest_O_Å": [1.391, 1.392, 1.394]}, "charge_-2": {"change_in_formation_energy_meV": [-50, 0, 35], "mean_distance_from_N_to_its_1_nearest_Al_Å": [1.96, 1.967, 2.006], "mean_distance_from_Al_to_its_3_nearest_O_Å": [1.902, 1.908, 1.956]}, "(+3/+1)_above_the_valence_band_eV": [2.078, 2.113, 2.14], "(+1/-2)_between_different_centres_above_the_valence_band_eV": [2.437, 2.453, 2.468]}}, "run_times": ["HSE06 relaxation and search for lower states of the perfect supercell, in the DFT code (144 atoms): 38 s on one H100.", "HSE06 relaxation and search for lower states, in the DFT code, 3 runs (144 atoms): 37 to 40 s each on one H100.", "HSE06 relaxations and searches for lower states under strain of the perfect supercell, in the DFT code, 2 runs (144 atoms): 71 to 140 s each on one H200.", "HSE06 relaxations and searches for lower states under strain of the perfect supercell, in the DFT code (144 atoms): 72 s on one H100.", "HSE06 relaxations and searches for lower states under strain, in the DFT code, 3 runs (144 atoms): 227 to 301 s each on one H100.", "DD-r²SCAN relaxation and search for lower states of the perfect supercell, in the DFT code (144 atoms): 51 s on one H100.", "DD-r²SCAN relaxation and search for lower states, in the DFT code, 3 runs (144 atoms): 45 to 67 s each on one H100.", "r²SCAN relaxation and search for lower states of the perfect supercell, in the DFT code (144 atoms): 185 s on 8 vCPUs (AMD EPYC).", "r²SCAN relaxation and search for lower states, in the DFT code, 3 runs (144 atoms): 355 to 1,262 s each on 8 vCPUs (Intel Xeon)."]}